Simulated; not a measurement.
{"material": "I4/mmm Sm₂O₂Te(101) on P4₂/mnm MgH₂(110)", "family": "junctions of semiconductors and insulators", "design": {"substrate": "MgH2", "film": "Sm2O2Te", "fit": 1}, "method": "One abrupt interface between two stoichiometric slabs in vacuum, at 0 K, with the film strained to the substrate. Indices are on the axes of each space group's standard setting. Each crystal was relaxed beforehand in r²SCAN+rVV10 in VASP. The learned potential PET-MAD ranked its faces and endings, and with D3 chose the arrangement, and but for magnetic metals and some other magnets set the film's thinning and inner displacements and each slab's far face, which DFT holds as they are. r²SCAN+rVV10 in our DFT code (PAW, 480 eV, dipole correction) relaxed up to 6 Å on each side of the interface, and the same atoms of each slab alone, for up to three pairs of endings. The values are those of the pair with the highest work of separation less the cost of its two cuts, which is the potential's less what the bare slabs gain in DFT. Band edges are those of the unstrained bulk crystals in HSE06, plus any spin–orbit shift from r²SCAN in VASP, lined up by the atoms' potentials in each slab's middle, and followed to the interface along any field there.", "check_against_measurements": {"summary": "The valence offsets were compared with published measurements on 103 pairs, whatever face was measured, and the conduction offsets on 40, many of them derived from measured gaps. They were 0.91 and 0.93 eV off (root mean square). Half of the valence offsets were within 0.38 eV, but 19 missed by over 1 eV, and the worst by 3.9 eV. Sorted afterwards, those with a face that is said to be made neutral by a partly filled plane, or with a warning of a field, did no better than predicting no change, and those with a gap of over 6 eV were about 1.2 eV off. The work and the dipole are unchecked. About a fifth of the library was added after this comparison: most of its magnets, ordered alloys and semimetals, every crystal of over 24 atoms, and those with Pr, Nd or a noble gas.", "properties": {"valence offset": {"bar": "missed, with a mean error in a change of 0.92 eV, against a bar of 0.35 and 1.76 for predicting no change", "least_change_taken_as_resolved": "0.95 eV"}, "conduction offset": {"bar": "missed, with a mean error in a change of 0.70 eV, against a bar of 0.35 and 1.42 for predicting no change", "least_change_taken_as_resolved": "0.95 eV"}}}, "known_limit": "Where our DFT code holds a lanthanide's 4f shell in the core, it uses pslibrary's PAW files with an added f projector. That projector was set by agreement with VASP, so a repeat in VASP isn't wholly independent.", "warnings": ["The 4f electrons of Sm are held in the core, as for a trivalent atom, by pslibrary's PAW files with an added f projector that was set by agreement with VASP.", "Nothing tests how far the two crystals would react in time, or whether this interface could be grown. Other faces, endings or oxygen contents can give very different values."], "caution": "Some of these results are doubtful; see the notes after them.", "substrate": {"formula": "MgH2", "space_group": "P4_2/mnm", "lattice_lengths_A": [4.468, 4.468, 2.988], "face": "(110)", "cells_in_the_ending": 1, "outer_planes_before_relaxing": "H, Mg₂H₂ at 1.2 Å, H at 2.5 Å", "on_the_relaxed_bare_face": "each element's outermost atom lies at a depth of 0.0 Å for H and 1.1 Å for Mg", "hse06_gap_eV": 4.88, "r2scan_rvv10_gap_without_spin_orbit_coupling_eV": 4.37, "spin_orbit_coupling_included": false, "bare_ionisation_energy_eV": 7.18, "bare_electron_affinity_eV": 2.3}, "film": {"formula": "Sm2O2Te", "space_group": "I4/mmm", "lattice_lengths_A": [3.991, 3.991, 12.676], "face": "(101)", "cells_in_the_ending": 1, "outer_planes_before_relaxing": "Sm, O at 0.3 Å, Te at 1.3 Å, O at 2.2 Å", "on_the_relaxed_bare_face": "each element's outermost atom lies at a depth of 0.0 Å for Sm, 0.0 Å for O and 1.0 Å for Te", "note": "The lattice lengths are the unstrained crystal's, and the bare levels the strained film's.", "hse06_gap_eV": 2.03, "r2scan_rvv10_gap_without_spin_orbit_coupling_eV": 1.81, "spin_orbit_coupling_included": true, "bare_ionisation_energy_eV": 3.11, "bare_electron_affinity_eV": 1.09}, "fit": "3 cells of Sm₂O₂Te(101) on 4 of MgH₂(110), with [13-1] along [1-12], in 75.5 Å² and 219 atoms; the film is strained by −0.2% and −4.9% in the plane and +4.1% along its normal", "values": {"valence_offset_eV": 2.07, "conduction_offset_eV": -0.79, "work_of_separation_J_per_m2": 0.92, "shortest_distance_across_A": 2.04, "interface_dipole_eV": -2.0, "alignment": "straddling (type I), with the lower conduction edge in Sm₂O₂Te and the higher valence edge in Sm₂O₂Te"}, "standard_errors": {}, "definitions": {"valence_offset_eV": "The film's valence edge less the substrate's.", "conduction_offset_eV": "The film's conduction edge less the substrate's.", "work_of_separation_J_per_m2": "The energy to part the interface into two relaxed slabs, with the film still strained.", "shortest_distance_across_A": "The shortest distance between an atom of the substrate and one of the film.", "interface_dipole_eV": "How far joining raises the film's levels against the substrate's, from where a common vacuum level puts them."}, "search": ["the learned potential PET-MAD, with D3's dispersion, relaxed 32 placings, and has a work of separation of 1.08 J/m² for this one", "MgH₂ ends, before relaxing and in one cell of its face, in H, Mg₂H₂ at 1.2 Å, H at 2.5 Å", "Sm₂O₂Te ends, before relaxing and in one cell of its face, in Sm, O at 0.3 Å, Te at 1.3 Å, O at 2.2 Å", "the potential has no spin, and was given Y in place of Sm"], "other_endings": [], "bonding": "shortest distance across 2.04 Å (O–Mg, the film's atom first); contacts within 1.17 times their covalent radii and 0.7 Å of both atoms' shortest: O–Mg 4.0 per nm² at 2.04–2.12 Å, Sm–H 10.6 per nm² at 2.19–2.55 Å, Te–Mg 2.6 per nm² at 2.89–3.04 Å", "structure": {"cell_A": [[5.975, 6.318, 0.0], [-5.975, 6.318, 0.0], [0.0, 0.0, 50.4]], "symbols": "H Mg Mg H H H H Mg Mg H H H H Mg Mg H H H H Mg Mg H H H H Mg Mg H H H H Mg Mg H H H H Mg Mg H H H H Mg Mg H H H H Mg Mg H H H H Mg Mg H H H H Mg Mg H H H H Mg Mg H H H H Mg Mg H H H H Mg Mg H H H H Mg Mg H H H H Mg Mg H H H H Mg Mg H H H H Mg Mg H H H H Mg Mg H H H H Mg Mg H H H H Mg Mg H H H H Mg Mg H H H H Mg Mg H H H H Mg Mg H H H Sm O Te O Sm Sm O Te O Sm Sm O Te O Sm Sm O Te O Sm Sm O Te O Sm Sm O Te O Sm Sm O Te O Sm Sm O Te O Sm Sm O Te O Sm Sm O Te O Sm Sm O Te O Sm Sm O Te O Sm Sm O Te O Sm Sm O Te O Sm Sm O Te O Sm", "substrate_atoms": 144, "positions_from_the_learned_potential_A": [[-2.98, 6.31, 6.79], [-2.98, 9.47, 8.25], [-1.48, 6.31, 7.88], [-1.49, 8.28, 8.02], [-1.49, 10.65, 8.0], [-2.99, 6.31, 9.3], [-2.99, 9.48, 10.09], [-2.99, 6.31, 11.22], [-1.49, 9.47, 11.32], [4.48, 5.07, 11.29], [-1.49, 7.56, 11.28], [2.99, 3.16, 12.5], [-2.99, 6.32, 13.19], [2.99, 3.16, 14.43], [-1.49, 6.32, 14.43], [-1.49, 8.24, 14.43], [-1.49, 10.71, 14.43], [-2.99, 6.32, 15.66], [2.99, 3.16, 16.35], [-2.99, 6.32, 17.58], [-1.49, 9.48, 17.58], [4.48, 5.08, 17.58], [-1.49, 7.55, 17.58], [2.99, 3.16, 18.82], [-2.99, 6.32, 19.51], [2.92, 3.21, 20.67], [-1.49, 6.23, 20.7], [-1.46, 8.23, 20.89], [-1.53, 10.71, 20.71], [-2.88, 6.56, 22.04], [-3.16, 9.27, 22.5], [-3.64, 5.96, 24.52], [-1.72, 8.19, 22.98], [4.71, 5.57, 23.82], [-0.77, 7.59, 24.48], [-3.03, 7.69, 24.36], [-5.96, 6.31, 6.79], [0.0, 3.15, 8.25], [-4.47, 6.31, 7.88], [1.5, 1.96, 8.02], [1.5, 4.33, 8.0], [0.0, 12.63, 9.3], [0.0, 3.16, 10.09], [0.0, 12.63, 11.22], [1.49, 3.15, 11.32], [1.49, 5.07, 11.29], [-4.48, 7.56, 11.28], [0.0, 3.16, 12.5], [0.0, 0.0, 13.19], [0.0, 3.16, 14.43], [-4.48, 6.32, 14.43], [1.49, 1.93, 14.43], [1.49, 4.39, 14.43], [0.0, 0.0, 15.66], [0.0, 3.16, 16.35], [0.0, 0.0, 17.58], [1.49, 3.16, 17.58], [1.49, 5.08, 17.58], [-4.48, 7.55, 17.58], [0.0, 3.16, 18.82], [0.0, 0.0, 19.51], [-0.0, 3.08, 20.76], [-4.44, 6.36, 20.7], [1.52, 1.91, 20.49], [1.43, 4.43, 20.8], [-0.05, 0.06, 21.71], [0.28, 2.6, 22.58], [-0.29, 0.85, 23.27], [1.71, 3.1, 24.16], [1.66, 4.93, 23.85], [0.8, 1.35, 24.61], [-0.21, 3.66, 24.68], [0.01, 6.31, 6.79], [0.0, 9.47, 8.25], [1.5, 6.31, 7.88], [1.5, 8.28, 8.02], [1.5, 10.65, 8.0], [0.0, 6.31, 9.3], [0.0, 9.48, 10.09], [0.0, 6.31, 11.22], [1.49, 9.47, 11.32], [-4.48, 5.07, 11.29], [1.49, 7.56, 11.28], [0.0, 9.48, 12.5], [0.0, 6.32, 13.19], [0.0, 9.48, 14.43], [1.49, 6.32, 14.43], [1.49, 8.24, 14.43], [1.49, 10.71, 14.43], [0.0, 6.32, 15.66], [0.0, 9.48, 16.35], [0.0, 6.32, 17.58], [1.49, 9.48, 17.58], [-4.48, 5.08, 17.58], [1.49, 7.55, 17.58], [0.0, 9.48, 18.82], [0.0, 6.32, 19.51], [0.03, 9.57, 20.78], [1.48, 6.35, 20.84], [1.46, 8.26, 20.81], [1.53, 10.76, 20.8], [-0.11, 6.35, 22.21], [-0.25, 9.48, 22.71], [0.02, 5.86, 24.32], [-0.17, 10.43, 24.44], [-5.08, 5.53, 23.61], [1.62, 7.2, 24.49], [-2.05, 9.7, 24.48], [3.0, 6.31, 6.79], [2.99, 9.47, 8.25], [4.49, 6.31, 7.88], [-1.49, 1.96, 8.02], [-1.49, 4.33, 8.0], [2.99, 6.31, 9.3], [-2.99, 3.16, 10.09], [2.99, 6.31, 11.22], [-1.49, 3.15, 11.32], [-1.49, 5.07, 11.29], [4.48, 7.56, 11.28], [-2.99, 3.16, 12.5], [2.99, 6.32, 13.19], [-2.99, 3.16, 14.43], [4.48, 6.32, 14.43], [-1.49, 1.93, 14.43], [-1.49, 4.39, 14.43], [2.99, 6.32, 15.66], [-2.99, 3.16, 16.35], [2.99, 6.32, 17.58], [-1.49, 3.16, 17.58], [-1.49, 5.08, 17.58], [4.48, 7.55, 17.58], [-2.99, 3.16, 18.82], [2.99, 6.32, 19.51], [-2.96, 3.15, 20.79], [4.45, 6.3, 20.6], [-1.5, 1.88, 20.62], [-1.43, 4.37, 20.67], [3.03, 6.43, 22.05], [-2.6, 3.23, 22.57], [3.04, 6.15, 24.05], [-2.09, 3.48, 24.29], [-1.92, 5.35, 24.22], [4.27, 7.87, 24.37], [1.94, 9.99, 24.65], [-4.13, 5.92, 43.61], [-2.14, 5.01, 43.59], [1.84, 8.24, 42.69], [-4.14, 5.27, 41.63], [-2.14, 4.25, 41.44], [3.83, 6.87, 40.1], [-2.15, 5.82, 39.81], [1.84, 9.21, 38.93], [3.83, 6.35, 37.95], [-2.15, 5.43, 37.61], [3.83, 7.82, 36.29], [1.84, 6.89, 35.95], [1.84, 10.35, 34.97], [3.83, 7.49, 33.99], [1.84, 6.57, 33.65], [-2.15, 2.64, 32.33], [1.84, 8.03, 31.99], [-4.14, 5.17, 31.01], [3.83, 8.54, 30.13], [1.83, 7.51, 29.83], [-2.16, 3.8, 28.54], [1.82, 9.11, 28.33], [-4.11, 6.14, 27.33], [-2.18, 3.16, 26.37], [1.81, 8.52, 26.25], [-0.15, 5.92, 43.61], [1.84, 5.01, 43.59], [-0.15, 1.92, 42.69], [-0.15, 5.27, 41.63], [1.84, 4.25, 41.44], [-4.14, 6.87, 40.1], [1.84, 5.82, 39.81], [-0.15, 2.89, 38.93], [-4.14, 6.35, 37.95], [1.84, 5.43, 37.61], [-4.14, 7.82, 36.29], [-0.15, 0.57, 35.95], [-0.15, 4.03, 34.97], [-4.14, 7.49, 33.99], [-0.15, 0.25, 33.65], [1.84, 2.64, 32.33], [-0.15, 1.71, 31.99], [-0.15, 5.17, 31.01], [1.85, 2.23, 30.12], [-0.15, 1.21, 29.85], [1.86, 3.75, 28.42], [-0.16, 2.79, 28.33], [-0.12, 6.14, 27.3], [1.84, 3.04, 26.25], [-0.24, 2.1, 26.29], [3.83, 5.92, 43.61], [-0.15, 11.33, 43.59], [-2.15, 8.24, 42.69], [3.83, 5.27, 41.63], [-0.15, 10.57, 41.44], [-0.15, 6.87, 40.1], [-0.15, 12.14, 39.81], [-2.14, 9.21, 38.93], [-0.15, 6.35, 37.95], [-0.15, 11.75, 37.61], [-0.15, 7.82, 36.29], [-2.15, 6.89, 35.95], [-2.14, 10.35, 34.97], [-0.15, 7.49, 33.99], [-2.15, 6.57, 33.65], [-0.15, 8.96, 32.33], [-2.15, 8.03, 31.99], [3.83, 5.17, 31.01], [-0.16, 8.55, 30.14], [-2.14, 7.52, 29.83], [-0.16, 10.13, 28.54], [-2.11, 9.09, 28.28], [3.78, 6.11, 27.21], [-0.12, 9.59, 26.29], [-2.05, 8.44, 26.19]], "relaxed_positions_A": [[-2.98, 6.31, 6.79], [-2.98, 9.47, 8.25], [-1.48, 6.31, 7.88], [-1.49, 8.28, 8.02], [-1.49, 10.65, 8.0], [-2.99, 6.31, 9.3], [-2.99, 9.48, 10.09], [-2.99, 6.31, 11.22], [-1.49, 9.47, 11.32], [4.48, 5.07, 11.29], [-1.49, 7.56, 11.28], [2.99, 3.16, 12.5], [-2.99, 6.32, 13.19], [2.99, 3.16, 14.43], [-1.49, 6.32, 14.43], [-1.49, 8.24, 14.43], [-1.49, 10.71, 14.43], [-2.99, 6.32, 15.66], [2.99, 3.16, 16.35], [-2.99, 6.32, 17.58], [-1.49, 9.48, 17.58], [4.48, 5.08, 17.58], [-1.49, 7.55, 17.58], [2.99, 3.16, 18.82], [-2.99, 6.32, 19.51], [2.93, 3.19, 20.68], [-1.49, 6.21, 20.71], [-1.46, 8.23, 20.9], [-1.53, 10.7, 20.71], [-2.88, 6.54, 22.03], [-3.15, 9.24, 22.51], [-3.67, 5.95, 24.64], [-1.7, 8.15, 23.01], [4.73, 5.58, 23.89], [-0.7, 7.58, 24.52], [-3.01, 7.67, 24.39], [-5.96, 6.31, 6.79], [0.0, 3.15, 8.25], [-4.47, 6.31, 7.88], [1.5, 1.96, 8.02], [1.5, 4.33, 8.0], [0.0, 12.63, 9.3], [0.0, 3.16, 10.09], [0.0, 12.63, 11.22], [1.49, 3.15, 11.32], [1.49, 5.07, 11.29], [-4.48, 7.56, 11.28], [0.0, 3.16, 12.5], [0.0, 0.0, 13.19], [0.0, 3.16, 14.43], [-4.48, 6.32, 14.43], [1.49, 1.93, 14.43], [1.49, 4.39, 14.43], [0.0, 0.0, 15.66], [0.0, 3.16, 16.35], [0.0, 0.0, 17.58], [1.49, 3.16, 17.58], [1.49, 5.08, 17.58], [-4.48, 7.55, 17.58], [0.0, 3.16, 18.82], [0.0, 0.0, 19.51], [0.01, 3.06, 20.76], [-4.44, 6.35, 20.72], [1.52, 1.91, 20.51], [1.44, 4.42, 20.8], [-0.06, 0.01, 21.74], [0.23, 2.59, 22.59], [-0.25, 0.85, 23.3], [1.77, 3.1, 24.21], [1.67, 4.9, 23.83], [0.85, 1.37, 24.62], [-0.2, 3.71, 24.67], [0.01, 6.31, 6.79], [0.0, 9.47, 8.25], [1.5, 6.31, 7.88], [1.5, 8.28, 8.02], [1.5, 10.65, 8.0], [0.0, 6.31, 9.3], [0.0, 9.48, 10.09], [0.0, 6.31, 11.22], [1.49, 9.47, 11.32], [-4.48, 5.07, 11.29], [1.49, 7.56, 11.28], [0.0, 9.48, 12.5], [0.0, 6.32, 13.19], [0.0, 9.48, 14.43], [1.49, 6.32, 14.43], [1.49, 8.24, 14.43], [1.49, 10.71, 14.43], [0.0, 6.32, 15.66], [0.0, 9.48, 16.35], [0.0, 6.32, 17.58], [1.49, 9.48, 17.58], [-4.48, 5.08, 17.58], [1.49, 7.55, 17.58], [0.0, 9.48, 18.82], [0.0, 6.32, 19.51], [0.03, 9.55, 20.8], [1.46, 6.35, 20.85], [1.47, 8.26, 20.8], [1.53, 10.75, 20.8], [-0.12, 6.37, 22.2], [-0.22, 9.45, 22.73], [0.03, 5.81, 24.46], [-0.16, 10.42, 24.46], [-5.07, 5.55, 23.64], [1.61, 7.11, 24.57], [-2.03, 9.67, 24.47], [3.0, 6.31, 6.79], [2.99, 9.47, 8.25], [4.49, 6.31, 7.88], [-1.49, 1.96, 8.02], [-1.49, 4.33, 8.0], [2.99, 6.31, 9.3], [-2.99, 3.16, 10.09], [2.99, 6.31, 11.22], [-1.49, 3.15, 11.32], [-1.49, 5.07, 11.29], [4.48, 7.56, 11.28], [-2.99, 3.16, 12.5], [2.99, 6.32, 13.19], [-2.99, 3.16, 14.43], [4.48, 6.32, 14.43], [-1.49, 1.93, 14.43], [-1.49, 4.39, 14.43], [2.99, 6.32, 15.66], [-2.99, 3.16, 16.35], [2.99, 6.32, 17.58], [-1.49, 3.16, 17.58], [-1.49, 5.08, 17.58], [4.48, 7.55, 17.58], [-2.99, 3.16, 18.82], [2.99, 6.32, 19.51], [-2.96, 3.14, 20.82], [4.45, 6.29, 20.61], [-1.51, 1.88, 20.66], [-1.43, 4.35, 20.69], [3.02, 6.41, 22.04], [-2.67, 3.23, 22.61], [3.04, 6.15, 23.99], [-2.11, 3.5, 24.32], [-1.92, 5.37, 24.31], [4.24, 7.86, 24.39], [1.91, 10.05, 24.66], [-4.13, 5.94, 43.93], [-2.14, 5.02, 43.91], [1.84, 8.26, 43.01], [-4.13, 5.28, 41.95], [-2.14, 4.27, 41.76], [3.83, 6.89, 40.42], [-2.14, 5.84, 40.13], [1.84, 9.23, 39.25], [3.83, 6.37, 38.27], [-2.14, 5.44, 37.93], [3.83, 7.83, 36.61], [1.84, 6.91, 36.27], [1.84, 10.37, 35.29], [3.83, 7.51, 34.31], [1.84, 6.58, 33.97], [-2.14, 2.65, 32.65], [1.84, 8.05, 32.31], [-4.13, 5.19, 31.33], [3.83, 8.58, 30.37], [1.84, 7.49, 30.05], [-2.16, 3.87, 28.71], [1.82, 9.13, 28.48], [-4.11, 6.19, 27.49], [-2.18, 3.26, 26.43], [1.81, 8.52, 26.33], [-0.15, 5.94, 43.93], [1.84, 5.02, 43.91], [-0.15, 1.94, 43.01], [-0.15, 5.28, 41.95], [1.84, 4.27, 41.76], [-4.13, 6.89, 40.42], [1.84, 5.84, 40.13], [-0.15, 2.91, 39.25], [-4.13, 6.37, 38.27], [1.84, 5.44, 37.93], [-4.13, 7.83, 36.61], [-0.15, 0.59, 36.27], [-0.15, 4.05, 35.29], [-4.13, 7.51, 34.31], [-0.15, 0.27, 33.97], [1.84, 2.65, 32.65], [-0.15, 1.73, 32.31], [-0.15, 5.19, 31.33], [1.85, 2.27, 30.35], [-0.15, 1.2, 30.07], [1.87, 3.82, 28.6], [-0.16, 2.81, 28.48], [-0.12, 6.15, 27.47], [1.86, 3.11, 26.32], [-0.24, 2.11, 26.38], [3.84, 5.94, 43.93], [-0.15, 11.34, 43.91], [-2.14, 8.26, 43.01], [3.83, 5.28, 41.95], [-0.15, 10.59, 41.76], [-0.15, 6.89, 40.42], [-0.15, 12.16, 40.13], [-2.14, 9.23, 39.25], [-0.15, 6.37, 38.27], [-0.15, 11.76, 37.93], [-0.15, 7.83, 36.61], [-2.14, 6.91, 36.27], [-2.14, 10.37, 35.29], [-0.15, 7.51, 34.31], [-2.14, 6.58, 33.97], [-0.15, 8.97, 32.65], [-2.14, 8.05, 32.31], [3.83, 5.19, 31.33], [-0.15, 8.59, 30.37], [-2.13, 7.51, 30.06], [-0.16, 10.21, 28.72], [-2.1, 9.11, 28.45], [3.79, 6.17, 27.44], [-0.12, 9.69, 26.36], [-2.04, 8.44, 26.29]], "largest_force_eV_per_A": 0.063}, "notes_on_the_results": {"warnings": ["In the slab of Sm₂O₂Te, the elements' potentials have shifted from the bulk's by amounts that differ by 0.66 eV, and their mean places its edges.", "The joined cell has rearranged, moving an atom of H in MgH₂ by 2.1 Å, and another search could end elsewhere."]}, "run_times": ["structure search with the learned potential PET-MAD and D3 (219 atoms): 643 s on 16 vCPUs (AMD EPYC).", "r²SCAN+rVV10 potentials and edges of a bulk crystal in our DFT code, 2 runs (5 to 6 atoms): 4 to 14 s each on 16 vCPUs (AMD EPYC, Intel Xeon).", "HSE06 band edges of a bulk crystal in our DFT code (6 atoms): 4 s on 16 vCPUs (AMD EPYC).", "HSE06 band edges of a bulk crystal in our DFT code (5 atoms): 119 s on 16 vCPUs (AMD EPYC).", "r²SCAN+rVV10 relaxation of a slab in our DFT code, 3 runs (75 to 219 atoms): 46 to 694 s each on 16 vCPUs (Intel Xeon).", "r²SCAN+rVV10 single point of a slab in our DFT code, 3 runs (75 to 219 atoms): 139 to 315 s each on 16 vCPUs (Intel Xeon)."]}